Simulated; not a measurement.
{"formula": "Rb4ScSbCl12", "space_group": "P4/mmm", "property": "orbital make-up of the electronic states", "method": {"name": "r²SCAN+rVV10, with Löwdin's projections of the states", "program": "our DFT code", "known_error": "In our tests on 61 crystals, our DFT code and VASP agreed within 0.05 eV on a centre and 1 point on a share nine times in ten, but another choice of orbitals often changes a share by 10 to 60% of itself, and typically moves a centre by 0.1 eV, or by 0.3 for an early metal's d and 0.7 for a metal's p."}, "notes": ["Our DFT code projects the states on free atoms' orbitals, made orthogonal by Löwdin's method, and our own script averages over energy, so counts and shares are approximate.", "A shell's centre is the mean energy of the middle 80% of its filled states, over all its element's atoms, and its marks are the means around their 10% and 90% points. Its count includes its share of the bonds, so a formally empty shell has one too.", "Energies are from the valence-band top, and states are counted down to −17 eV. A shell may have gaps between its marks, so its centre is a mean and needn't be a level. Weight in a distant band can pull a mark far out, and the centre too.", "The shares of the highest filled and the lowest empty state are means over any states that are degenerate with them. Those within 0.3 eV can differ, since a flatter band nearby can outweigh that state.", "The rest of the states lies in shells that aren't named, such as most elements' outer s, or in no orbital, as between the atoms. Most metals' empty p shells aren't projected on, so their neighbours' counts and shares take in part of that weight.", "The d shell of Sc is wide enough to take in part of the neighbours' states, so its weight in the filled states can be too high.", "These states are calculated without spin–orbit coupling, which would split Rb 4p and Sb 5p.", "The remaining notes are on the crystal's structure and ground state.", "The gap of a halide in r²SCAN+rVV10 is typically 25 to 35% too narrow, by our tests."], "structure": {"cell": {"a": 7.112, "c": 9.903}, "sites": [["Rb", "4i", 0, 0.5, 0.2247], ["Sc", "1a", 0, 0, 0], ["Sb", "1d", 0.5, 0.5, 0.5], ["Cl", "2g", 0, 0, 0.252], ["Cl", "2h", 0.5, 0.5, 0.259], ["Cl", "4j", 0.2466, 0.2466, 0], ["Cl", "4k", 0.262, 0.262, 0.5]], "relaxed_in": "r²SCAN+rVV10", "starting_structure": "a guess, made by putting other elements into another crystal's structure, and relaxing or resizing it with learned potentials"}, "values": {"filled_shells": {"Rb 4p": {"electrons_per_atom": 6.0, "centre_eV": -8.9, "lower_mark_eV": -9.0, "upper_mark_eV": -8.8}, "Sc 3d": {"electrons_per_atom": 1.5, "centre_eV": null, "lower_mark_eV": null, "upper_mark_eV": -1.3}, "Sb 5s": {"electrons_per_atom": 1.3, "centre_eV": -11.14, "lower_mark_eV": -16.5, "upper_mark_eV": -8.8}, "Sb 5p": {"electrons_per_atom": 2.2, "centre_eV": null, "lower_mark_eV": null, "upper_mark_eV": -5.0}, "Cl 3p": {"electrons_per_atom": 5.5, "centre_eV": -1.81, "lower_mark_eV": -3.9, "upper_mark_eV": -0.4}}, "shares_within_0.3_eV_of_the_valence_band_top_percent": {"Cl 3p": 99, "the rest": 1}, "shares_within_0.3_eV_of_the_conduction_band_bottom_percent": {"Cl 3p": 63, "Sb 5s": 33, "the rest": 4}, "shares_of_the_highest_filled_state_percent": {"Cl 3p": 100}, "shares_of_the_lowest_empty_state_percent": {"Cl 3p": 61, "Sb 5s": 33, "the rest": 6}}, "ground_state": {"method": "r²SCAN+rVV10", "program": "our DFT code", "energy_above_hull_meV_per_atom": 0, "magnetic_order": "none"}, "notes_on_the_results": {"notes": ["Part of Sc 3d lies far down, among the s bands, which pull its lower mark down to −11.0 eV, and can pull its centre too, which comes out at −2.34 eV, so neither is given as a value.", "Part of Sb 5p lies far down, among the s bands, which pull its lower mark down to −15.3 eV, and can pull its centre too, which comes out at −8.08 eV, so neither is given as a value.", "The highest energy at which Rb 4p holds most of the states is −8.71 eV, and the next band begins 3.40 eV above that."]}, "run_times": {"this_property": ["Our DFT code, r²SCAN+rVV10 single point with density of states (18 atoms, 48 k-points, 384-point k-mesh for the density of states): 34 s on 16 vCPUs (Intel Xeon)."]}}